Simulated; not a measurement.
{"series": "Adsorption of Si2H6 on wurtzite ZnO(10-10)", "what_changes": "how the surface is ended", "about": "These values are gathered from the members' own records, and the series may have further members that aren't given here. A pair of members is compared in the methods that have both. The methods disagree on it if two put it in opposite orders, each by more than any stated margin, and it's otherwise too close to tell if one is within that margin. Signs are counted likewise. A percentage is null where the mean size is within the margin. Agreement between methods doesn't show that they're right.", "quantities": [{"quantity": "adsorption energy, in eV", "methods_and_checks": ["Plane-wave PAW DFT, with one adsorbate in a periodic slab's cell. A learned potential proposed the poses, r²SCAN+rVV10 relaxed the best, and the other functionals took its lowest structure, which they relaxed again on metals and left as it was elsewhere, so another form may be lower in them. Each value is for the lowest structure found in which the adsorbate stays whole, counted from the clean slab and the free adsorbate, and is negative for binding. A member that reacted in every start, or in effect in its lowest structure, is missing. Reactions weren't searched for and no barrier was calculated, so a member with no remark on a lower product may be only metastable too. Members can also differ in their cell, as each one's coverage shows, and unlike surfaces in their slab's thickness and in how fully they're ended."], "members": [{"member": "bare wurtzite ZnO(10-10)", "note": "0.7 per nm²; H partly bonded to the surface's Zn at 1.98 Å; the search also met a lower product of a reaction, at -2.51 eV in r²SCAN+rVV10; its class is unchecked against measurements", "r²SCAN+rVV10": -0.84, "rev-vdW-DF2": -0.67, "RPBE-D3": -0.84, "HSE06-D3": -0.91, "ωB97M-V": -0.82}, {"member": "fluorinated wurtzite ZnO(10-10), with 11.9 F per nm²", "note": "0.7 per nm²; H partly bonded to the surface's Zn at 2.11 Å; counted from a metastable form of the clean slab; the search also met a lower product of a reaction, at -1.22 eV in r²SCAN+rVV10; that product may have a partly filled band, so its energy may depend more than usual on the coverage; its class is unchecked against measurements; its own record has a doubt", "r²SCAN+rVV10": -0.54, "rev-vdW-DF2": -0.36, "RPBE-D3": -0.44, "HSE06-D3": -0.53, "ωB97M-V": -0.5}, {"member": "hydroxylated wurtzite ZnO(10-10), with 3.0 terminal OH, 3.0 bridging OH and 3.0 H₂O per nm²", "note": "0.7 per nm²; no bond to the surface; its class is unchecked against measurements; its own record has a doubt", "r²SCAN+rVV10": -0.49, "rev-vdW-DF2": -0.37, "RPBE-D3": -0.48, "HSE06-D3": -0.51, "ωB97M-V": -0.5}], "agreement": {"margin": 0.05, "all methods": {"on_each_member's_sign": {"agree": 3, "disagree": 0}, "on_each_pair's_order": {"agree": 2, "disagree": 0, "too_close_to_tell": 1}}, "rev-vdW-DF2 against r²SCAN+rVV10": {"on_each_member's_sign": {"agree": 3, "disagree": 0}, "on_each_pair's_order": {"agree": 2, "disagree": 0, "too_close_to_tell": 1}, "mean_difference": 0.157, "mean_absolute_difference_as_percent_of_the_mean_size": 25.1, "mean_absolute_difference_in_changes_between_members_as_percent_of_their_mean_size": 17.1}, "RPBE-D3 against r²SCAN+rVV10": {"on_each_member's_sign": {"agree": 3, "disagree": 0}, "on_each_pair's_order": {"agree": 2, "disagree": 0, "too_close_to_tell": 1}, "mean_difference": 0.0367, "mean_absolute_difference_as_percent_of_the_mean_size": 5.9, "mean_absolute_difference_in_changes_between_members_as_percent_of_their_mean_size": 28.6}, "HSE06-D3 against r²SCAN+rVV10": {"on_each_member's_sign": {"agree": 3, "disagree": 0}, "on_each_pair's_order": {"agree": 2, "disagree": 0, "too_close_to_tell": 1}, "mean_difference": -0.0267, "mean_absolute_difference_as_percent_of_the_mean_size": 5.3, "mean_absolute_difference_in_changes_between_members_as_percent_of_their_mean_size": 22.9}, "ωB97M-V against r²SCAN+rVV10": {"on_each_member's_sign": {"agree": 3, "disagree": 0}, "on_each_pair's_order": {"agree": 2, "disagree": 0, "too_close_to_tell": 1}, "mean_difference": 0.0167, "mean_absolute_difference_as_percent_of_the_mean_size": 3.7, "mean_absolute_difference_in_changes_between_members_as_percent_of_their_mean_size": 14.3}}}]}